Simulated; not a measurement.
{"material": "Fd-3m TiW(100) [bcc (100)] on P6₃mc AlN(10-10)", "family": "metals on semiconductors and insulators", "design": {"substrate": "AlN", "film": "TiW", "fit": 1}, "method": "One abrupt interface between two stoichiometric slabs in vacuum, at 0 K, with the film strained to the substrate. Indices are on the axes of each space group's standard setting. Each crystal was relaxed beforehand in r²SCAN+rVV10 in VASP. The learned potential PET-MAD ranked its faces and endings, and with D3 chose the arrangement, and but for magnetic metals and some other magnets set the film's thinning and inner displacements and each slab's far face, which DFT holds as they are. r²SCAN+rVV10 in our DFT code (PAW, 480 eV, dipole correction) relaxed up to 6 Å on each side of the interface, and the same atoms of each slab alone, for up to three pairs of endings. The values are those of the pair with the highest work of separation less the cost of its two cuts, which is the potential's less what the bare slabs gain in DFT. Band edges are those of the unstrained bulk crystals in HSE06, plus any spin–orbit shift from r²SCAN in VASP, lined up by the atoms' potentials in each slab's middle, and followed to the interface along any field there.", "check_against_measurements": {"summary": "The barriers were compared with published measurements on 249 pairs, whatever face was measured and with a pair's two barriers related by its measured gap, and were 0.45 eV off for electrons and 0.53 for holes (root mean square), with the largest misses on wide gaps. Their differences between two substrates under one metal beat predicting none, though for electrons only narrowly without the gaps of over 5 eV, but those between two metals on one substrate didn't: they were 0.44 eV off against 0.38, though 70% of those measured at 0.2 eV or more had the right sign. The works were compared with those of 62 pairs, mostly from liquid drops on ceramics or glass and then raised by 28% (the median by which the solid metals' calculated surface energies exceed their liquids' measured surface tensions), and were 0.76 J/m² too high on average, most of all on nitrides, SiC and diamond, and their differences were worse than predicting none (1.04 against 0.54 J/m²). The dipole is unchecked. Where two metals' barriers were calculated to differ by 0.65 eV or more, the measured difference was typically a third of that, so a ranking of metals is the calculation's, and may not hold in real contacts. The 25 electron barriers that were calculated at 0.6 eV or less, with 1.5 eV or more for holes, were 0.5 eV too low on average. About a fifth of the library was added after this comparison: most of its magnets, ordered alloys and semimetals, every crystal of over 24 atoms, and those with Pr, Nd or a noble gas. Eleven electron barriers with those metals, seven of them Cr's, were then 0.77 eV off, or 0.43 without Cr on BN, which was 2.2 eV too low. Three more were stopped unfinished.", "properties": {"electron barrier": {"bar": "missed, with an error in a change of substrate of 0.63 eV, against a bar of 0.40 and 1.31 for predicting no change", "least_change_taken_as_resolved": "0.65 eV"}, "hole barrier": {"bar": "missed, with an error in a change of substrate of 0.80 eV, against a bar of 0.40 and 1.71 for predicting no change", "least_change_taken_as_resolved": "0.8 eV"}}, "failed": {"a barrier's change between two metals on one substrate": "an error of 0.44 eV, against a bar of 0.40 and 0.38 for predicting no change", "work of separation": "an error in a change of 1.04 J/m², against a bar of 0.45 and 0.54 for predicting no change"}}, "known_limit": "Against measurements of liquid metals on crystals with a gap, this method's works of separation did worse than predicting no change. They are those of ideal, clean faces, and can be many times the measured ones, above all on diamond, SiC and nitrides.", "warnings": ["TiW is a small ordered cell, which stands for a crystal whose mixed atoms are usually disordered.", "Nothing tests how far the two crystals would react in time, or whether this interface could be grown. Other faces, endings or oxygen contents can give very different values."], "substrate": {"formula": "AlN", "space_group": "P6_3mc", "lattice_lengths_A": [3.102, 3.102, 4.972], "face": "(10-10)", "cells_in_the_ending": 1, "outer_planes_before_relaxing": "AlN, AlN at 0.9 Å, AlN at 2.7 Å", "on_the_relaxed_bare_face": "each element's outermost atom lies at a depth of 0.0 Å for N and 0.2 Å for Al", "hse06_gap_eV": 5.64, "r2scan_rvv10_gap_without_spin_orbit_coupling_eV": 4.88, "spin_orbit_coupling_included": false, "bare_ionisation_energy_eV": 6.85, "bare_electron_affinity_eV": 1.21}, "film": {"formula": "TiW", "space_group": "Fd-3m", "lattice_lengths_A": [6.341, 6.341, 6.341], "face": "(100)", "cells_in_the_ending": 1, "outer_planes_before_relaxing": "TiW, TiW at 1.6 Å", "on_the_relaxed_bare_face": "each element's outermost atom lies at a depth of 0.0 Å for Ti and 0.2 Å for W", "note": "The lattice lengths are the unstrained crystal's, and the bare levels the strained film's.", "bare_work_function_eV": 3.78}, "fit": "3 cells of TiW(100) on 4 of AlN(10-10), with [001] along [1-210], in 61.7 Å² and 160 atoms; the film is strained by +4.5% and −2.2% in the plane and −1.2% along its normal", "values": {"electron_barrier_eV": 2.01, "hole_barrier_eV": 3.63, "work_of_separation_J_per_m2": 2.79, "shortest_distance_across_A": 2.19, "interface_dipole_eV": 0.55}, "standard_errors": {}, "definitions": {"electron_barrier_eV": "The substrate's conduction edge less the Fermi level.", "hole_barrier_eV": "The Fermi level less the substrate's valence edge.", "work_of_separation_J_per_m2": "The energy to part the interface into two relaxed slabs, with the film still strained.", "shortest_distance_across_A": "The shortest distance between an atom of the substrate and one of the film.", "interface_dipole_eV": "How far joining raises the film's levels against the substrate's, from where a common vacuum level puts them."}, "search": ["the learned potential PET-MAD, with D3's dispersion, relaxed 32 placings, and has a work of separation of 3.16 J/m² for this one", "AlN ends, before relaxing and in one cell of its face, in AlN, AlN at 0.9 Å, AlN at 2.7 Å", "TiW ends, before relaxing and in one cell of its face, in TiW, TiW at 1.6 Å", "TiW's indices are on its ordered cell's axes, and its (100) is the (100) face of its parent bcc"], "other_endings": [], "bonding": "shortest distance across 2.19 Å (Ti–N, the film's atom first); contacts within 1.17 times their covalent radii and 0.7 Å of both atoms' shortest: Ti–N 8.1 per nm² at 2.19–2.61 Å, W–N 6.5 per nm² at 2.42–2.56 Å, Ti–Al 14.6 per nm² at 2.69–3.24 Å, W–Al 11.3 per nm² at 2.73–3.13 Å", "structure": {"cell_A": [[-6.203, 0.0, 0.0], [-3.102, -9.944, 0.0], [0.0, 0.0, 43.2]], "symbols": "Al N Al N Al N Al N Al N Al N Al N Al N Al N Al N Al N Al N Al N Al N Al N Al N Al N Al N Al N Al N Al N Al N Al N Al N Al N Al N Al N Al N Al N Al N Al N Al N Al N Al N Al N Al N Al N Al N Al N Al N Al N Al N Al N Al N Al N Al N Al N Al N Al N Al N Al N Al N Al N Al N Al N Al N Ti W Ti W Ti W Ti W Ti W Ti W Ti W Ti W Ti W Ti W Ti W Ti W Ti W Ti W Ti W Ti W Ti W Ti W Ti W Ti W Ti W Ti W Ti W Ti W", "substrate_atoms": 112, "positions_from_the_learned_potential_A": [[-3.1, -0.13, 6.94], [-3.1, -1.88, 6.74], [-4.65, -2.47, 7.51], [-4.65, -4.37, 7.57], [-4.65, -0.02, 9.42], [-4.65, -1.91, 9.38], [-6.2, -2.48, 10.26], [-6.2, -4.39, 10.27], [-3.1, -0.01, 12.06], [-3.1, -1.91, 12.06], [-4.65, -2.49, 12.96], [-4.65, -4.39, 12.96], [-4.65, -0.01, 14.75], [-4.65, -1.91, 14.75], [-6.2, -2.49, 15.64], [-6.2, -4.39, 15.64], [-3.1, -0.01, 17.43], [-3.1, -1.91, 17.43], [-4.65, -2.49, 18.33], [-4.65, -4.39, 18.33], [-4.66, -0.01, 20.07], [-4.65, -1.91, 20.12], [-6.2, -2.54, 20.98], [-6.2, -4.43, 21.04], [-3.1, -0.07, 22.61], [-3.09, -1.9, 22.73], [-4.63, -2.28, 23.72], [-4.67, -4.2, 23.75], [-6.21, -0.13, 6.94], [-6.2, -1.88, 6.74], [-1.55, -2.47, 7.51], [-1.55, -4.37, 7.57], [-1.55, -0.02, 9.42], [-1.55, -1.91, 9.38], [-3.1, -2.48, 10.26], [-3.1, -4.39, 10.27], [-6.2, -0.01, 12.06], [-6.2, -1.91, 12.06], [-1.55, -2.49, 12.96], [-1.55, -4.39, 12.96], [-1.55, -0.01, 14.75], [-1.55, -1.91, 14.75], [-3.1, -2.49, 15.64], [-3.1, -4.39, 15.64], [-6.2, -0.01, 17.43], [-6.2, -1.91, 17.43], [-1.55, -2.49, 18.33], [-1.55, -4.39, 18.33], [-1.54, -0.01, 20.08], [-1.55, -1.91, 20.12], [-3.1, -2.54, 20.97], [-3.1, -4.43, 21.06], [-6.2, -0.07, 22.66], [-6.18, -1.9, 22.74], [-1.53, -2.29, 23.69], [-1.53, -4.2, 23.75], [-3.1, -5.11, 6.94], [-3.1, -6.86, 6.74], [-4.65, -7.44, 7.51], [-4.65, -9.34, 7.57], [-4.65, -4.99, 9.42], [-4.65, -6.88, 9.38], [-6.2, -7.45, 10.26], [-6.2, -9.36, 10.27], [-3.1, -4.98, 12.06], [-3.1, -6.88, 12.06], [-4.65, -7.47, 12.96], [-4.65, -9.36, 12.96], [-4.65, -4.98, 14.75], [-4.65, -6.88, 14.75], [-6.2, -7.47, 15.64], [-6.2, -9.36, 15.64], [-3.1, -4.98, 17.43], [-3.1, -6.88, 17.43], [-4.65, -7.47, 18.33], [-4.65, -9.36, 18.33], [-4.65, -4.99, 20.12], [-4.65, -6.87, 20.16], [-6.21, -7.45, 21.02], [-6.2, -9.33, 20.94], [-3.1, -4.92, 22.88], [-3.11, -6.89, 23.01], [-4.69, -7.7, 23.77], [-4.67, -9.57, 23.64], [-6.21, -5.11, 6.94], [-6.2, -6.86, 6.74], [-7.75, -7.44, 7.51], [-7.76, -9.34, 7.57], [-7.76, -4.99, 9.42], [-7.76, -6.88, 9.38], [-3.1, -7.45, 10.26], [-3.1, -9.36, 10.27], [-6.2, -4.98, 12.06], [-6.2, -6.88, 12.06], [-7.75, -7.47, 12.96], [-7.75, -9.36, 12.96], [-7.75, -4.98, 14.75], [-7.75, -6.88, 14.75], [-3.1, -7.47, 15.64], [-3.1, -9.36, 15.64], [-6.2, -4.98, 17.43], [-6.2, -6.88, 17.43], [-7.75, -7.47, 18.33], [-7.75, -9.36, 18.33], [-7.76, -4.99, 20.12], [-7.76, -6.87, 20.16], [-3.1, -7.43, 21.06], [-3.1, -9.32, 20.97], [-6.21, -4.98, 22.83], [-6.21, -6.91, 22.91], [-7.74, -7.7, 23.79], [-7.73, -9.57, 23.65], [-4.64, -8.47, 36.46], [-4.64, -5.17, 36.22], [-6.19, -6.82, 34.91], [-3.08, -6.82, 34.89], [-4.64, -5.17, 33.32], [-4.64, -8.48, 33.29], [-3.09, -6.82, 31.74], [-6.19, -6.82, 31.74], [-4.64, -8.54, 30.18], [-4.63, -5.14, 30.22], [-6.2, -6.88, 28.71], [-3.09, -6.86, 28.69], [-4.64, -5.18, 27.27], [-4.62, -8.44, 27.01], [-3.15, -6.52, 25.61], [-6.22, -6.75, 25.8], [-4.64, -1.84, 36.46], [-7.74, -8.49, 36.22], [-6.19, -0.2, 34.91], [-3.08, -0.19, 34.89], [-7.74, -8.48, 33.32], [-4.64, -1.85, 33.29], [-3.09, -0.19, 31.74], [-6.19, -0.19, 31.74], [-4.63, -1.83, 30.14], [-7.74, -8.53, 30.18], [-6.19, -0.22, 28.47], [-3.08, -0.22, 28.52], [-7.76, -8.41, 26.99], [-4.63, -1.88, 26.82], [-3.07, -0.04, 25.31], [-6.2, -0.06, 25.46], [-7.74, -5.16, 36.46], [-1.53, -1.86, 36.22], [-3.09, -3.51, 34.91], [-6.19, -3.51, 34.89], [-1.54, -1.85, 33.32], [-7.74, -5.17, 33.29], [-6.19, -3.51, 31.74], [-3.08, -3.51, 31.74], [-7.74, -5.14, 30.22], [-1.53, -1.83, 30.14], [-3.08, -3.43, 28.58], [-6.18, -3.45, 28.61], [-1.51, -1.89, 26.82], [-7.74, -5.17, 27.23], [-6.12, -4.02, 25.35], [-3.0, -3.79, 25.56]], "relaxed_positions_A": [[-3.1, -0.13, 6.94], [-3.1, -1.88, 6.74], [-4.65, -2.47, 7.51], [-4.65, -4.37, 7.57], [-4.65, -0.02, 9.42], [-4.65, -1.91, 9.38], [-6.2, -2.48, 10.26], [-6.2, -4.39, 10.27], [-3.1, -0.01, 12.06], [-3.1, -1.91, 12.06], [-4.65, -2.49, 12.96], [-4.65, -4.39, 12.96], [-4.65, -0.01, 14.75], [-4.65, -1.91, 14.75], [-6.2, -2.49, 15.64], [-6.2, -4.39, 15.64], [-3.1, -0.01, 17.43], [-3.1, -1.91, 17.43], [-4.65, -2.49, 18.33], [-4.65, -4.39, 18.33], [-4.66, -0.01, 20.1], [-4.65, -1.91, 20.12], [-6.2, -2.52, 21.02], [-6.2, -4.41, 21.03], [-3.11, -0.05, 22.65], [-3.1, -1.89, 22.76], [-4.64, -2.31, 23.77], [-4.69, -4.23, 23.75], [-6.21, -0.13, 6.94], [-6.2, -1.88, 6.74], [-1.55, -2.47, 7.51], [-1.55, -4.37, 7.57], [-1.55, -0.02, 9.42], [-1.55, -1.91, 9.38], [-3.1, -2.48, 10.26], [-3.1, -4.39, 10.27], [-6.2, -0.01, 12.06], [-6.2, -1.91, 12.06], [-1.55, -2.49, 12.96], [-1.55, -4.39, 12.96], [-1.55, -0.01, 14.75], [-1.55, -1.91, 14.75], [-3.1, -2.49, 15.64], [-3.1, -4.39, 15.64], [-6.2, -0.01, 17.43], [-6.2, -1.91, 17.43], [-1.55, -2.49, 18.33], [-1.55, -4.39, 18.33], [-1.54, -0.01, 20.1], [-1.55, -1.91, 20.12], [-3.1, -2.53, 21.01], [-3.1, -4.43, 21.07], [-6.21, -0.03, 22.7], [-6.19, -1.88, 22.76], [-1.54, -2.31, 23.76], [-1.51, -4.24, 23.76], [-3.1, -5.11, 6.94], [-3.1, -6.86, 6.74], [-4.65, -7.44, 7.51], [-4.65, -9.34, 7.57], [-4.65, -4.99, 9.42], [-4.65, -6.88, 9.38], [-6.2, -7.45, 10.26], [-6.2, -9.36, 10.27], [-3.1, -4.98, 12.06], [-3.1, -6.88, 12.06], [-4.65, -7.47, 12.96], [-4.65, -9.36, 12.96], [-4.65, -4.98, 14.75], [-4.65, -6.88, 14.75], [-6.2, -7.47, 15.64], [-6.2, -9.36, 15.64], [-3.1, -4.98, 17.43], [-3.1, -6.88, 17.43], [-4.65, -7.47, 18.33], [-4.65, -9.36, 18.33], [-4.65, -4.98, 20.13], [-4.64, -6.87, 20.14], [-6.21, -7.45, 21.0], [-6.21, -9.34, 20.94], [-3.1, -4.92, 22.92], [-3.1, -6.87, 23.03], [-4.74, -7.63, 23.8], [-4.67, -9.5, 23.64], [-6.21, -5.11, 6.94], [-6.2, -6.86, 6.74], [-7.75, -7.44, 7.51], [-7.76, -9.34, 7.57], [-7.76, -4.99, 9.42], [-7.76, -6.88, 9.38], [-3.1, -7.45, 10.26], [-3.1, -9.36, 10.27], [-6.2, -4.98, 12.06], [-6.2, -6.88, 12.06], [-7.75, -7.47, 12.96], [-7.75, -9.36, 12.96], [-7.75, -4.98, 14.75], [-7.75, -6.88, 14.75], [-3.1, -7.47, 15.64], [-3.1, -9.36, 15.64], [-6.2, -4.98, 17.43], [-6.2, -6.88, 17.43], [-7.75, -7.47, 18.33], [-7.75, -9.36, 18.33], [-7.76, -4.98, 20.13], [-7.77, -6.87, 20.14], [-3.1, -7.42, 21.1], [-3.1, -9.32, 20.98], [-6.2, -5.0, 22.82], [-6.21, -6.9, 22.79], [-7.66, -7.64, 23.84], [-7.74, -9.51, 23.66], [-4.64, -8.45, 36.49], [-4.64, -5.16, 36.25], [-6.19, -6.81, 34.94], [-3.09, -6.81, 34.92], [-4.64, -5.15, 33.36], [-4.64, -8.47, 33.32], [-3.09, -6.81, 31.77], [-6.19, -6.81, 31.77], [-4.63, -8.52, 30.2], [-4.64, -5.13, 30.26], [-6.19, -6.91, 28.71], [-3.08, -6.88, 28.7], [-4.62, -5.12, 27.32], [-4.6, -8.48, 27.04], [-3.13, -6.47, 25.61], [-6.16, -6.73, 25.96], [-4.64, -1.83, 36.49], [-7.74, -8.47, 36.25], [-6.19, -0.18, 34.94], [-3.09, -0.18, 34.92], [-7.75, -8.47, 33.36], [-4.64, -1.84, 33.32], [-3.09, -0.18, 31.77], [-6.19, -0.18, 31.77], [-4.64, -1.8, 30.17], [-7.75, -8.51, 30.21], [-6.19, -0.21, 28.5], [-3.08, -0.22, 28.53], [-7.75, -8.45, 26.97], [-4.65, -1.86, 26.87], [-3.04, -0.07, 25.36], [-6.14, -0.07, 25.48], [-7.74, -5.14, 36.49], [-1.54, -1.84, 36.25], [-3.09, -3.49, 34.94], [-6.19, -3.49, 34.92], [-1.54, -1.84, 33.36], [-7.74, -5.15, 33.32], [-6.19, -3.49, 31.77], [-3.09, -3.49, 31.77], [-7.74, -5.13, 30.24], [-1.54, -1.81, 30.18], [-3.09, -3.37, 28.61], [-6.19, -3.41, 28.64], [-1.49, -1.89, 26.82], [-7.76, -5.13, 27.29], [-6.16, -4.09, 25.37], [-3.03, -3.76, 25.64]], "largest_force_eV_per_A": 0.065}, "run_times": ["structure search with the learned potential PET-MAD and D3 (160 atoms): 234 s on 16 vCPUs (Intel Xeon).", "r²SCAN+rVV10 potentials and edges of a bulk crystal in our DFT code (4 atoms): 4 s on 16 vCPUs (AMD EPYC).", "HSE06 band edges of a bulk crystal in our DFT code (4 atoms): 8 s on 16 vCPUs (Intel Xeon).", "r²SCAN+rVV10 relaxation of a slab in our DFT code, 3 runs (48 to 160 atoms): 47 to 731 s each on 16 vCPUs (AMD EPYC).", "r²SCAN+rVV10 single point of a slab in our DFT code, 3 runs (48 to 160 atoms): 53 to 242 s each on 16 vCPUs (AMD EPYC, Intel Xeon)."]}